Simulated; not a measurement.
{"reaction": "VOCl3 + CH3OH → V(CH3O)(OH)Cl3", "what": "Addition in the gas: the H–CH3O bond of CH3OH adds across V=O, with CH3O going to V.", "about": "One reaction of two uncharged molecules in the gas. The first is a precursor for atomic layer or chemical vapour deposition, a fragment of one or the product of its earlier exchanges, and the other a co-reactant, etchant, by-product or radical that it may meet. Such reactions run where doses overlap, and are only analogues of those on a surface. The reaction was listed by rule, so the same pair may react faster in another way, and its molecules may never have been made. Each is taken as a monomer, though some, such as BH3 and many of Al's, dimerise. Formulas show which atoms are joined, and no multiple bonds.", "method": {"program": "PySCF 2.15.1, in Gaussian basis sets with density fitting. Elements beyond Kr have scalar-relativistic core potentials, and lighter ones no relativity.", "search": "The learned potential OrbMol-v2 searched each molecule's shapes, conformers and spins. It sought the path from random guesses with the bonds half made, and by drawing the free molecules together, and followed each saddle down on both sides. Isomers of one complex are taken to interconvert freely.", "structures": "The lowest few forms of each molecule and the lowest path's saddles were relaxed in ωB97X-D3(BJ), in def2-TZVP with def2-SVP on C and H. So were that path's intermediates, and the reactants' complex and the deepest one where the potential binds them by over 34 kJ/mol, in one whole spin. That functional also gave the harmonic vibrations (by finite differences), the dipoles, the Mayer bond orders and the Hirshfeld charges, whose free atoms are spherical, spin-restricted Hartree–Fock ones.", "energies": "Single points on those structures in def2-TZVPD, with no counterpoise correction. ωB97M-V is the main method, and each molecule has the spin that is lowest in it. Open shells are unrestricted, and so is a singlet saddle, pair's complex or molecule with a partly filled d shell, where ωB97X-D3(BJ) finds that lower. Those states were tested for stability only in that functional, from which the others start. The d⁰ molecules of Cr, Ru and Os were tested too, unless a doubt says otherwise, but are taken as open shells only where all four functionals prefer that by 8 kJ/mol or more, since exact exchange favours it. Other singlet molecules are restricted and untested. r²SCAN has no exact exchange, and usually puts barriers too low. Spin–orbit coupling is left out, but for the levels of free O, OH and halogen atoms, which are from separate first-order PBE0 runs in our DFT code.", "CCSD(T)": "On restricted Hartree–Fock orbitals with a frozen core, in def2-TZVPP, plus MP2's change on going to def2-QZVPP. It isn't extrapolated to a complete basis. Transition metals' outer s and p shells, and the d shells of Ga to Br and In to I, are correlated in these valence bases with no counterpoise correction, which overbinds their saddles and complexes (by up to 26 kJ/mol, or 39%, in a few tests in MP2).", "thermal_terms": "Ideal gases at 1 bar, of rigid rotors with unscaled harmonic vibrations, each in one conformer. The entropy of modes under about 100 cm⁻¹ is damped by Grimme's formula. All the methods share these terms.", "rates": "Transition-state theory from the free reactants over each saddle, with Eckart's tunnelling. That is in series with their meeting, as hard spheres 5 Å across, and with the products' parting, by detailed balance with such a meeting (or for a single product, with its falling apart at kT/h). They're forward rates, in the limit of high pressure, with any complex in a steady state. An error of 10 kJ/mol changes one eightfold at 300 °C. The shared entropies' error can be tenfold too, and isn't in the spread."}, "known_errors": ["Against measurements on small molecules, ωB97M-V missed three of our five marks. Its reaction enthalpies are off by 7 kJ/mol on average (8%) in 27 cases with no transition metal, which passed, and by 20 (24%) in 14 with one, which missed. Its 16 rates of abstraction are off threefold on average, which passed. Its 12 other rates are off twentyfold, and their changes between like cases by 106%, which missed. The worst are its only two of transition metals: Ti(NMe2)4 with NH3 is ten million times too slow, for no known reason, and Fe(CO)4 with H2, which changes spin, 20,000 times too fast. Its 20 activation energies are off by 7 kJ/mol (42%), which missed. In that order CCSD(T), which lacks that Ti case, is off by 6%, 16%, elevenfold, eightfold and 21%. Four more cases have no calculated rate. Nearly all the rates are of silanes and germanes, and none is of Mo, W, Ru, Rh or Ir, nor of an exchange between centres, a silylation, an addition to an oxo or a transfer of O.", "In 47 random cases with a rate, most of them small, a separate search from other random starts gave one over ten times higher in 1 (2%), by 300,000 times, and over ten times lower in 2.", "DFT refines only the potential's lowest saddle for a stage, unless that fails. "], "molecules": {"VOCl3": {"spin": "singlet", "charges_e": ["V +0.45"], "dipole_D": 0.34, "symmetry_number": 3}, "CH3OH": {"spin": "singlet", "reacting_bonds": ["H–O 0.96 Å, order 0.98"], "dipole_D": 1.78, "symmetry_number": 1}, "V(CH3O)(OH)Cl3": {"search": "This form is from a further search, which made its ligands change places. It's 8 kJ/mol under the first search's in ωB97M-V, from which the path was sought.", "spin": "singlet", "reacting_bonds": ["V–O 1.70 Å, order 1.29", "H–O 0.97 Å, order 0.90"], "charges_e": ["V +0.46"], "dipole_D": 3.62, "symmetry_number": 1}}, "the_parted_bond_in_the_product": "H–O 3.48 Å, order 0.00", "reaction_enthalpy_at_298_K_kJ_mol": {"ωB97M-V": 45.8, "PW6B95-D3(BJ)": 34.1, "PBE0-D3(BJ)": 32.1, "r²SCAN-D4": 13.7, "CCSD(T)": 48.9, "range": "35.2 kJ/mol, 101% of their mean size", "signs": "agree"}, "of_which_zero_point_kJ_mol": 2.9, "reaction_entropy_at_298_K_J_mol_K": -161.5, "ωB97M-V_reaction_free_energy_at_1_bar_kJ_mol": {"100 °C": 106.5, "200 °C": 123.1, "300 °C": 139.4, "400 °C": 155.6}, "paths": [{"whole_spin": "singlet", "tries": 192, "path": "The lowest found. A lower one may exist.", "stages": [{"saddle_between": "the reactants' complex and the product, by descents in DFT", "imaginary_mode_cm-1": "1466i", "enthalpy_over_the_free_reactants_at_298_K_kJ_mol": {"ωB97M-V": 126.7, "PW6B95-D3(BJ)": 112.6, "PBE0-D3(BJ)": 106.7, "r²SCAN-D4": 84.8, "CCSD(T)": 129.5, "range": "44.7 kJ/mol, 40% of their mean size", "signs": "agree"}, "of_which_zero_point_kJ_mol": -8.1, "entropy_at_298_K_J_mol_K": -159.0, "parting": ["H–O 1.29 Å, order 0.31"], "forming": ["V–O 1.97 Å, order 0.73", "H–O 1.15 Å, order 0.54"], "charge_on_the_first_reactants_atoms_e": -0.07, "structure_Å": "V 0.00 0.00 0.00; Cl -0.86 -1.14 1.60; Cl 1.93 0.31 0.90; Cl -0.52 2.09 -0.07; O 0.53 -0.77 -1.37; C -2.91 0.15 -1.11; H -3.40 -0.05 -0.15; H -2.89 1.25 -1.28; H -3.47 -0.33 -1.92; O -1.60 -0.37 -1.09; H -0.56 -0.74 -1.74"}]}], "rates": {"°C": [100, 200, 300, 400], "log10_rate_constant_cm3_per_molecule_and_s": {"ωB97M-V": [-31.8, -28.2, -25.8, -24.0], "PW6B95-D3(BJ)": [-29.8, -26.7, -24.5, -23.0], "PBE0-D3(BJ)": [-29.0, -26.0, -24.0, -22.5], "r²SCAN-D4": [-25.9, -23.6, -22.0, -20.8], "CCSD(T)": [-32.2, -28.5, -26.0, -24.3], "range": [6.3, 4.9, 4.0, 3.5]}, "ωB97M-V_log10_chance_per_collision": [-22.4, -18.9, -16.5, -14.8], "ωB97M-V_limited_at_300_°C_by": "a saddle", "ωB97M-V_tunnelling_factor_at_the_highest_saddle": [5.6, 2.6, 1.9, 1.6]}, "doubts": ["A single product has to lose its energy in collisions, so at a reactor's low pressure the rate can be far lower, or the product may fall apart in another way."], "run_times": ["search over shapes, conformers and spins, with the learned potential OrbMol-v2, 3 runs (5 to 11 atoms): 12 to 52 s each on 4 vCPUs (AMD EPYC, Intel Xeon).", "ωB97X-D3(BJ) relaxations and vibrations, and single points in four functionals, in PySCF, 3 runs (5 to 11 atoms): 162 to 1,906 s each on 8 vCPUs (AMD EPYC, Intel Xeon).", "ωB97X-D3(BJ) relaxations and vibrations, and single points in four functionals, in PySCF (6 atoms): 31 s on 4 vCPUs (AMD EPYC).", "search for a reaction's path, with the learned potential OrbMol-v2, 2 runs (11 atoms): 171 to 356 s each on 16 vCPUs (AMD EPYC, Intel Xeon).", "ωB97X-D3(BJ) saddle search and vibrations, and single points in four functionals, in PySCF (11 atoms): 1,640 s on 8 vCPUs (AMD EPYC).", "CCSD(T) in a triple-zeta basis, and MP2 in that and a quadruple-zeta one, in PySCF, 2 runs (11 atoms): 2,405 to 4,379 s each on 16 vCPUs (AMD EPYC).", "CCSD(T) in a triple-zeta basis, and MP2 in that and a quadruple-zeta one, in PySCF (5 atoms): 396 s on 8 vCPUs (AMD EPYC).", "CCSD(T) in a triple-zeta basis, and MP2 in that and a quadruple-zeta one, in PySCF (6 atoms): 21 s on 4 vCPUs (AMD EPYC).", "search for forms with the ligands in other places, with the learned potential OrbMol-v2 (11 atoms): 28 s on 4 vCPUs (AMD EPYC)."]}